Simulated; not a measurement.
{"series": "Reactions at a model of a lone silanol (silica, as Si(OH)(OSiH3)3), at its H–OSi(OSiH3)3: addition", "what_changes": "the molecule", "about": "These values are gathered from the members' own records, and the series may have further members that aren't given here. A pair of members is compared in the methods that have both. The methods disagree on it if two put it in opposite orders, each by more than any stated margin, and it's otherwise too close to tell if one is within that margin. Signs are counted likewise. A percentage is null where the mean size is within the margin. Agreement between methods doesn't show that they're right.", "quantities": [{"quantity": "the reaction's enthalpy at 298 K, in kJ/mol", "methods_and_checks": ["Single points in def2-TZVPD in PySCF, on ωB97X-D3(BJ) structures (or in a few cases ωB97X-V's) that the learned potential OrbMol-v2 proposed, with harmonic thermal terms. Each is one reaction of free molecules in the gas, which was listed by rule, and the pair may react faster in another way. Against measurements on small molecules, ωB97M-V missed three of our five marks. Its reaction enthalpies are off by 7 kJ/mol on average (8%) in 27 cases with no transition metal, which passed, and by 20 (24%) in 14 with one, which missed. Its 16 rates of abstraction are off threefold on average, which passed. Its 12 other rates are off twentyfold, and their changes between like cases by 106%, which missed. The worst are its only two of transition metals: Ti(NMe2)4 with NH3 is ten million times too slow, for no known reason, and Fe(CO)4 with H2, which changes spin, 20,000 times too fast. Its 20 activation energies are off by 7 kJ/mol (42%), which missed. In that order CCSD(T), which lacks that Ti case, is off by 6%, 16%, elevenfold, eightfold and 21%. Four more cases have no calculated rate. Nearly all the rates are of silanes and germanes, and none is of Mo, W, Ru, Rh or Ir, nor of an exchange between centres, a silylation, an addition to an oxo or a transfer of O. The second reactant is a small molecule that stands for one site of a surface, and its other groups only cap the bonds that would go on into the solid. It's free in the gas, so it lacks the solid's stiffness, crowding and neighbouring sites, and a cap that bends round and binds can set a value or a trend. Each molecule is taken as a monomer, though some dimerise, as many of Al's do. No site's model was checked against a measurement on a surface. So a small difference between two sites may be chance."], "members": [{"member": "MoO2Br2 + Si(OH)(OSiH3)3 → MoO(OSi(OSiH3)3)(OH)Br2", "ωB97M-V": -29.1, "PW6B95-D3(BJ)": -39.1, "PBE0-D3(BJ)": -33.4, "r²SCAN-D4": -32.4}, {"member": "MoOCl4 + Si(OH)(OSiH3)3 → Mo(OSi(OSiH3)3)(OH)Cl4", "ωB97M-V": 27.7, "PW6B95-D3(BJ)": 7.3, "PBE0-D3(BJ)": 13.0, "r²SCAN-D4": 2.8}, {"member": "MoOF4 + Si(OH)(OSiH3)3 → Mo(OSi(OSiH3)3)(OH)F4", "ωB97M-V": 15.7, "PW6B95-D3(BJ)": 2.0, "PBE0-D3(BJ)": 8.1, "r²SCAN-D4": -8.0}, {"member": "RuO4 + Si(OH)(OSiH3)3 → RuO3(OSi(OSiH3)3)(OH)", "note": "Its own record has doubts.", "ωB97M-V": 95.5, "PW6B95-D3(BJ)": 87.4, "PBE0-D3(BJ)": 93.4, "r²SCAN-D4": 80.6}], "agreement": {"margin": 4.0, "all methods": {"on_each_member's_sign": {"agree": 2, "disagree": 1, "too_close_to_tell": 1}, "on_each_pair's_order": {"agree": 6, "disagree": 0}}, "PW6B95-D3(BJ) against ωB97M-V": {"on_each_member's_sign": {"agree": 3, "disagree": 0, "too_close_to_tell": 1}, "on_each_pair's_order": {"agree": 6, "disagree": 0}, "mean_difference": -13.0, "mean_absolute_difference_as_percent_of_the_mean_size": 31.1, "mean_absolute_difference_in_changes_between_members_as_percent_of_their_mean_size": 10.5}, "PBE0-D3(BJ) against ωB97M-V": {"on_each_member's_sign": {"agree": 4, "disagree": 0}, "on_each_pair's_order": {"agree": 6, "disagree": 0}, "mean_difference": -7.17, "mean_absolute_difference_as_percent_of_the_mean_size": 17.1, "mean_absolute_difference_in_changes_between_members_as_percent_of_their_mean_size": 10.7}, "r²SCAN-D4 against ωB97M-V": {"on_each_member's_sign": {"agree": 2, "disagree": 1, "too_close_to_tell": 1}, "on_each_pair's_order": {"agree": 6, "disagree": 0}, "mean_difference": -16.7, "mean_absolute_difference_as_percent_of_the_mean_size": 39.8, "mean_absolute_difference_in_changes_between_members_as_percent_of_their_mean_size": 19.1}}}, {"quantity": "the enthalpy of the fastest path's highest saddle over the free reactants at 298 K, in kJ/mol", "methods_and_checks": ["Single points in def2-TZVPD in PySCF, on ωB97X-D3(BJ) structures (or in a few cases ωB97X-V's) that the learned potential OrbMol-v2 proposed, with harmonic thermal terms. Each is one reaction of free molecules in the gas, which was listed by rule, and the pair may react faster in another way. Against measurements on small molecules, ωB97M-V missed three of our five marks. Its reaction enthalpies are off by 7 kJ/mol on average (8%) in 27 cases with no transition metal, which passed, and by 20 (24%) in 14 with one, which missed. Its 16 rates of abstraction are off threefold on average, which passed. Its 12 other rates are off twentyfold, and their changes between like cases by 106%, which missed. The worst are its only two of transition metals: Ti(NMe2)4 with NH3 is ten million times too slow, for no known reason, and Fe(CO)4 with H2, which changes spin, 20,000 times too fast. Its 20 activation energies are off by 7 kJ/mol (42%), which missed. In that order CCSD(T), which lacks that Ti case, is off by 6%, 16%, elevenfold, eightfold and 21%. Four more cases have no calculated rate. Nearly all the rates are of silanes and germanes, and none is of Mo, W, Ru, Rh or Ir, nor of an exchange between centres, a silylation, an addition to an oxo or a transfer of O. The second reactant is a small molecule that stands for one site of a surface, and its other groups only cap the bonds that would go on into the solid. It's free in the gas, so it lacks the solid's stiffness, crowding and neighbouring sites, and a cap that bends round and binds can set a value or a trend. Each molecule is taken as a monomer, though some dimerise, as many of Al's do. No site's model was checked against a measurement on a surface. So a small difference between two sites may be chance."], "members": [{"member": "MoO2Br2 + Si(OH)(OSiH3)3 → MoO(OSi(OSiH3)3)(OH)Br2", "ωB97M-V": 60.4, "PW6B95-D3(BJ)": 46.8, "PBE0-D3(BJ)": 49.1, "r²SCAN-D4": 46.1}, {"member": "MoOCl4 + Si(OH)(OSiH3)3 → Mo(OSi(OSiH3)3)(OH)Cl4", "ωB97M-V": 95.6, "PW6B95-D3(BJ)": 78.0, "PBE0-D3(BJ)": 78.0, "r²SCAN-D4": 65.1}, {"member": "MoOF4 + Si(OH)(OSiH3)3 → Mo(OSi(OSiH3)3)(OH)F4", "ωB97M-V": 85.0, "PW6B95-D3(BJ)": 77.4, "PBE0-D3(BJ)": 76.4, "r²SCAN-D4": 57.2}, {"member": "RuO4 + Si(OH)(OSiH3)3 → RuO3(OSi(OSiH3)3)(OH)", "note": "Its own record has doubts.", "ωB97M-V": 115.6, "PW6B95-D3(BJ)": 113.0, "PBE0-D3(BJ)": 107.8, "r²SCAN-D4": 95.0}], "agreement": {"margin": 4.0, "all methods": {"on_each_member's_sign": {"agree": 4, "disagree": 0}, "on_each_pair's_order": {"agree": 5, "disagree": 0, "too_close_to_tell": 1}}, "PW6B95-D3(BJ) against ωB97M-V": {"on_each_member's_sign": {"agree": 4, "disagree": 0}, "on_each_pair's_order": {"agree": 5, "disagree": 0, "too_close_to_tell": 1}, "mean_difference": -10.3, "mean_absolute_difference_as_percent_of_the_mean_size": 11.6, "mean_absolute_difference_in_changes_between_members_as_percent_of_their_mean_size": 28.9}, "PBE0-D3(BJ) against ωB97M-V": {"on_each_member's_sign": {"agree": 4, "disagree": 0}, "on_each_pair's_order": {"agree": 5, "disagree": 0, "too_close_to_tell": 1}, "mean_difference": -11.3, "mean_absolute_difference_as_percent_of_the_mean_size": 12.7, "mean_absolute_difference_in_changes_between_members_as_percent_of_their_mean_size": 18.2}, "r²SCAN-D4 against ωB97M-V": {"on_each_member's_sign": {"agree": 4, "disagree": 0}, "on_each_pair's_order": {"agree": 6, "disagree": 0}, "mean_difference": -23.3, "mean_absolute_difference_as_percent_of_the_mean_size": 26.1, "mean_absolute_difference_in_changes_between_members_as_percent_of_their_mean_size": 31.7}}}]}